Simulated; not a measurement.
{"property": "nucleation of a metal on a surface: a small cluster, flat against heaped", "metal": "Re", "atoms": 4, "substrate": "monolayer 1T-HfS₂", "series": ["Re clusters on monolayer 1T-HfS₂, by the number of atoms", "Clusters of 4 atoms on monolayer 1T-HfS₂, by the metal", "Clusters of 4 Re atoms, by the substrate"], "slab": "It's one free-standing layer. Its cell has 48 atoms.", "method": "Plane-wave PAW DFT, with a dipole correction, a 2×2 k-mesh and 0.03 eV of Gaussian smearing, from which the energies are extrapolated to none. r²SCAN+rVV10 (cutoff 450 eV) chose the structures. PBEsol (420 eV) and rev-vdW-DF2 (420 eV) relaxed those again wherever they give a value, with no wider search. Each of these has its own lattice constant. HSE06+D3(BJ) (420 eV) gives single points on r²SCAN+rVV10's structures. In the DFT code each final energy had a search for lower electronic states with collinear spins, which doesn't try every magnetic order. There is no spin–orbit, zero-point or thermal term, and no vibrations were calculated. The free atom is in each method's lowest state, which needn't be the real atom's.", "search": "The learned potentials PET-MAD-S v1.6.0 and PET-OMat-S v1.0.0 (with D3) and a third one relaxed 490 random, grown and altered starts, and any that split or came within 4.3 Å of its periodic image was dropped. r²SCAN+rVV10 at 450 eV on a 1×1 k-mesh shifted off Γ began to relax 24 of their low structures, and went on with 4, of which 3 had the full settings. A potential also chose some of the relaxations' steps, but every structure here ends on DFT's own forces (at most 0.06 eV/Å, or 0.08 in the other relaxed methods).", "definitions": "A cluster is heaped if an atom sits on top of others, or stands over 1.2 Å above one and clearly further from the slab, so an upright one counts. Any other is called flat, and can be tilted, puckered or even three-dimensional. Either may be a saddle. One under which a bond of the slab has parted counts apart, as reacted. Reactions, alloying and defects weren't searched for. But for their difference, the energies are of the lower of flat and heaped, and a positive binding is a gain.", "known_errors": "This method missed our own marks against measurements. In r²SCAN+rVV10, dimers' binding on metals had a median error of 47% (0.09 eV; always guessing the measured median gives 34%), too strong in 6 of 14, with the right sign in 10 of 11 changes over 0.1 eV. Lone atoms' binding, nearly all on metals, had a median error of 26% (0.53 eV; always guessing the measured median gives 15%), too strong in 21 of 26, with the right sign in 48 of 62 changes over 0.1 eV. Whether the flat cluster of six is the lower gave the observed wetting in 50 of 59 pairs, and wrongly said 'wets' in 9 and 'does not wet' in 0, while guessing that metals alone are wetted gets 50. No nitride, silica or passivated face was among these. A search of twice the effort from another seed, on 25 random pairs of this sort, ended over 0.1 eV lower for 8 of 129 structures and as much higher for 1 (by at most 1.2 eV, or 11% of that one's binding against free atoms). It found 6 forms that the first hadn't, and missed 3. With a denser mesh (and a metal one layer thicker) or a wider sheet, the binding per atom of 12 clusters of four against free atoms moved by at most 0.09 eV (2%). Heaped less flat moved by at most 0.11 eV (10% of its mean size), but for one case whose new search missed the lowest heap, by 2.0 eV.", "doubts": ["Some of these results are doubtful; see the notes after them."], "note": "Its flat form's atoms differ in height by 1.8 Å, so that form isn't a level layer.", "energies_eV": {"heaped less flat, for the whole cluster (positive if flat is lower)": {"r²SCAN+rVV10": -0.02, "HSE06+D3(BJ)": -0.08}, "binding per atom, against lone adatoms": {"r²SCAN+rVV10": 0.73, "PBEsol": 0.62, "rev-vdW-DF2": 0.69, "HSE06+D3(BJ)": 0.68}, "energy per atom over the bulk metal": {"r²SCAN+rVV10": 3.38, "PBEsol": 3.0, "rev-vdW-DF2": 3.11}, "binding per atom, against free atoms": {"r²SCAN+rVV10": 4.58, "PBEsol": 5.78, "rev-vdW-DF2": 4.97, "HSE06+D3(BJ)": 4.23}, "binding against two clusters, of 2 and 2 atoms": {"r²SCAN+rVV10": 3.58, "PBEsol": 4.69, "rev-vdW-DF2": 3.75, "HSE06+D3(BJ)": 3.24}}, "agreement_on_the_sign": {"heaped less flat, for the whole cluster (positive if flat is lower)": "too close to tell, as a value is within 0.05 eV of zero", "binding per atom, against lone adatoms": "all 4 methods agree"}, "changes_of_form": ["In PBEsol the flat cluster reacted with the surface.", "In rev-vdW-DF2 the flat cluster reacted with the surface."], "reacted_over_the_lowest_intact_in_r²SCAN+rVV10_eV": -4.09, "structures_in_r²SCAN+rVV10": {"surface_cell_ang": [[14.53, 0.0], [7.27, 12.59]], "flat": {"shape": "three-dimensional", "raised_atoms": 0, "distances_between_neighbours_ang": [2.27, 2.5, 2.5, 2.65, 2.65], "each_atom's_nearest_in_the_slab_ang": ["S 2.24, S 2.35, S 2.42", "S 2.24, S 2.35, S 2.42", "S 2.74", "S 2.36, S 2.36"], "heights_over_the_clean_slab's_highest_atom_but_H_ang": [0.84, 0.84, 2.6, 1.3], "largest_move_of_a_slab_atom_but_H_ang": 0.33, "bader_charge_e": 1.09, "atoms'_Hirshfeld_moments_muB": [0.7, 0.7, -0.9, 0.7], "moment_of_the_cell_muB": 2.0, "highest_filled_and_lowest_empty_level_on_the_mesh_from_the_vacuum_eV": [-4.53, -4.43], "binding_within_the_cluster_lifted_off_and_frozen_eV": 9.69, "binding_of_that_frozen_cluster_to_the_slab_eV": 8.6, "distance_to_its_periodic_image_ang": 11.0, "atoms_from_its_middle_ang": ["Re -0.46 1.78 -0.56", "Re 1.31 -1.29 -0.56", "Re 0.38 0.22 1.21", "Re -1.23 -0.71 -0.10"], "nearest_slab_atoms_ang": ["S 1.45 0.83 -1.24", "S -0.56 4.00 -1.33", "S 3.18 -2.48 -1.33", "S -0.56 -2.68 -1.22", "S -2.60 0.86 -1.21", "Hf -0.45 -0.26 -2.69", "Hf 1.25 2.82 -2.84", "Hf 3.07 -0.33 -2.84", "Hf -2.32 2.82 -2.86", "Hf 1.28 -3.42 -2.86"]}, "heaped": {"shape": "three-dimensional", "raised_atoms": 1, "distances_between_neighbours_ang": [2.35, 2.35, 2.35, 2.79, 2.79, 2.79], "each_atom's_nearest_in_the_slab_ang": ["S 2.41, S 2.42, S 2.42", "S 2.40, S 2.42, S 2.42", "S 3.49", "S 2.41, S 2.42, S 2.42"], "heights_over_the_clean_slab's_highest_atom_but_H_ang": [0.56, 0.56, 2.27, 0.56], "largest_move_of_a_slab_atom_but_H_ang": 1.23, "bader_charge_e": 1.11, "atoms'_Hirshfeld_moments_muB": [0.6, 0.6, -0.3, 0.6], "moment_of_the_cell_muB": 2.0, "highest_filled_and_lowest_empty_level_on_the_mesh_from_the_vacuum_eV": [-4.89, -4.4], "binding_within_the_cluster_lifted_off_and_frozen_eV": 9.94, "binding_of_that_frozen_cluster_to_the_slab_eV": 8.37, "distance_to_its_periodic_image_ang": 11.7, "atoms_from_its_middle_ang": ["Re 0.00 -1.61 -0.43", "Re 1.40 0.81 -0.43", "Re 0.00 0.00 1.28", "Re -1.40 0.81 -0.43"], "nearest_slab_atoms_ang": ["S 0.00 0.00 -2.21", "S 3.64 0.04 -0.94", "S 1.86 3.13 -0.94", "S -1.86 3.13 -0.94", "S 1.78 -3.17 -0.94", "S -3.64 0.04 -0.94", "S -1.78 -3.17 -0.94", "Hf -2.02 -1.17 -2.53", "Hf 2.02 -1.17 -2.54", "Hf 0.00 2.34 -2.54", "Hf 3.64 2.10 -2.57", "Hf -3.64 2.10 -2.57", "Hf 0.00 -4.21 -2.57"]}, "reacted": {"shape": "planar", "distances_between_neighbours_ang": [2.49, 2.57, 2.75, 2.78, 2.98], "each_atom's_nearest_in_the_slab_ang": ["S 2.41, S 2.51, S 2.55, S 2.59, Hf 2.73", "S 2.30, S 2.37, S 2.50", "S 2.27, S 2.39, S 2.40", "S 2.34, S 2.34, Hf 2.53, S 2.58"], "heights_over_the_clean_slab's_highest_atom_but_H_ang": [-0.34, 0.38, 0.37, -0.15], "slab_bonds_parted": {"Hf–S": 5}, "largest_move_of_a_slab_atom_but_H_ang": 1.85, "bader_charge_e": 0.78, "atoms'_Hirshfeld_moments_muB": [0.0, 0.0, 0.0, 0.0], "moment_of_the_cell_muB": 0.0, "highest_filled_and_lowest_empty_level_on_the_mesh_from_the_vacuum_eV": [-5.26, -4.88], "distance_to_its_periodic_image_ang": 10.3, "atoms_from_its_middle_ang": ["Re 0.56 1.02 -0.40", "Re -0.51 -1.11 0.31", "Re -2.06 1.43 0.30", "Re 2.00 -1.35 -0.21"], "nearest_slab_atoms_ang": ["S -0.48 0.69 1.75", "S 0.70 -3.13 0.58", "S 2.99 0.74 0.20", "S -2.64 3.71 -0.13", "S -4.27 0.58 -0.09", "S -2.56 -2.49 0.01", "Hf 1.10 -0.87 -2.53", "S 1.05 1.59 -2.84", "S 4.31 -2.48 -0.09", "S 0.88 3.57 -0.11", "Hf -1.02 2.70 -1.85", "Hf -2.41 -0.43 -1.64", "Hf 2.84 -3.66 -1.78", "Hf 4.51 -0.50 -1.71", "Hf 2.89 2.73 -1.48", "Hf -0.79 -3.65 -1.46", "Hf -4.42 2.61 -1.63"]}}, "states_in_HSE06+D3(BJ)": {"flat": {"moment_of_the_cell_muB": 2.0, "highest_filled_and_lowest_empty_level_on_the_mesh_from_the_vacuum_eV": [-4.56, -4.22]}, "heaped": {"moment_of_the_cell_muB": 2.0, "highest_filled_and_lowest_empty_level_on_the_mesh_from_the_vacuum_eV": [-5.05, -4.23]}, "clean slab": {"band_edges_from_the_vacuum_on_a_3x3_mesh_through_Gamma_eV": [-7.02, -4.89]}, "D3's_part_of_heaped_less_flat_which_can_jump_with_coordination_eV": -0.18}, "lone_adatom": {"binding_against_the_free_atom_eV": {"r²SCAN+rVV10": 3.85, "PBEsol": 5.17, "rev-vdW-DF2": 4.28, "HSE06+D3(BJ)": 3.55}, "in_r²SCAN+rVV10": {"each_atom's_nearest_in_the_slab_ang": ["S 2.28, S 2.29, S 2.29"], "heights_over_the_clean_slab's_highest_atom_but_H_ang": [0.59], "largest_move_of_a_slab_atom_but_H_ang": 0.22, "bader_charge_e": 0.37, "atoms'_Hirshfeld_moments_muB": [0.8], "moment_of_the_cell_muB": 1.0, "highest_filled_and_lowest_empty_level_on_the_mesh_from_the_vacuum_eV": [-5.4, -5.22]}}, "free_atom's_unpaired_electrons": {"r²SCAN+rVV10": 5.0, "PBEsol": 5.0, "rev-vdW-DF2": 5.0, "HSE06+D3(BJ)": 5.0}, "bulk_metal_cohesive_energy_eV": {"r²SCAN+rVV10": 7.96, "PBEsol": 8.79, "rev-vdW-DF2": 8.08}, "clean_slab_in_r²SCAN+rVV10": {"band_edges_from_the_vacuum_on_a_3x3_mesh_through_Gamma_eV": [-6.71, -5.08]}, "other_runs": "Those of the lone adatom, the clean slab and the other references are in this pair's record of two atoms, and each smaller cluster's in its own.", "notes_on_the_results": {"doubts": ["With 3 Re, a heaped structure that was about 1.0 eV lower on the rough settings didn't keep that form as it was relaxed further. So the heaped one that is left lies high, and the energies that would rest on it are left out.", "With 2, 3 and 4 Re a reacted structure lies lower in r²SCAN+rVV10, so the intact ones that the energies use are only metastable."]}, "run_times": ["relaxations with a learned potential, and not DFT, 5 runs (52 atoms): 1 to 14 s each on one shared H100.", "search for a cluster's structures on the learned potential PET-MAD-S v1.6.0 (52 atoms): 271 s on 8 vCPUs (AMD EPYC).", "search for a cluster's structures on the learned potential PET-OMat-S v1.0.0 (52 atoms): 400 s on 8 vCPUs (AMD EPYC).", "r²SCAN+rVV10 points of a first look at a cluster, in the DFT code, 12 runs (52 atoms): 16 to 22 s each on one H100.", "r²SCAN+rVV10 points of a first look at a cluster (first steps chosen on PET-MAD-S v1.6.0, corrected to them), in the DFT code, 8 runs (52 atoms): 23 to 32 s each on one H100.", "r²SCAN+rVV10 points of a first look at a cluster (first steps chosen on PET-OMat-S v1.0.0, corrected to them), in the DFT code, 4 runs (52 atoms): 22 to 25 s each on one H100.", "r²SCAN+rVV10 points that relax a cluster (first steps chosen on PET-OMat-S v1.0.0, corrected to them), in the DFT code, 2 runs (52 atoms): 31 to 34 s each on one H100.", "r²SCAN+rVV10 points that relax a cluster (first steps chosen on PET-MAD-S v1.6.0, corrected to them), in the DFT code (52 atoms): 29 s on one H100.", "r²SCAN+rVV10 points that relax a cluster, in the DFT code (52 atoms): 11 s on one H100.", "r²SCAN+rVV10 points that relax a cluster, with the search for lower states (first steps chosen on PET-OMat-S v1.0.0, corrected to them), in the DFT code (52 atoms): 52 s on one H100.", "r²SCAN+rVV10 points that relax a cluster, with the search for lower states (first steps chosen on PET-MAD-S v1.6.0, corrected to them), in the DFT code (52 atoms): 44 s on one H100.", "r²SCAN+rVV10 points that relax a cluster, with the search for lower states, in the DFT code (52 atoms): 27 s on one H100.", "PBEsol points that relax a cluster, with the search for lower states (first steps chosen on PET-OMat-S v1.0.0, corrected to them), in the DFT code (52 atoms): 56 s on one H100.", "rev-vdW-DF2 points that relax a cluster, with the search for lower states (first steps chosen on PET-OMat-S v1.0.0, corrected to them), in the DFT code (52 atoms): 55 s on one H100.", "HSE06+D3(BJ) single point of a cluster on its slab, with the search for lower states, in the DFT code, 2 runs (52 atoms): 54 to 123 s each on one H100.", "r²SCAN+rVV10 single points of a cluster lifted off its slab, with the search for lower states, in the DFT code, 2 runs (4 atoms): 13 to 19 s each on one H100.", "PBEsol points that relax a cluster, with the search for lower states (first steps chosen on PET-MAD-S v1.6.0, corrected to them), in the DFT code (52 atoms): 30 s on one H100.", "rev-vdW-DF2 points that relax a cluster, with the search for lower states (first steps chosen on PET-MAD-S v1.6.0, corrected to them), in the DFT code (52 atoms): 29 s on one H100."]}